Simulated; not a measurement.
{"title": "Al dissolved in tetragonal Mo₂N", "series": ["Al in conducting nitrides, between the sites", "Al in conducting nitrides, on a metal's site", "Al in conducting nitrides, on a non-metal's site", "Guests in tetragonal Mo₂N, between the sites", "Guests in tetragonal Mo₂N, on the Mo site", "Guests in tetragonal Mo₂N, on the N site"], "method": "Plane-wave PAW DFT in our DFT code, in a neutral periodic cell of the ideal crystal, of fixed size, at 0 K, with no zero-point energy or spin–orbit coupling. The learned potential PET-OMat-S 1.0 proposed starting structures, and gives none of the values. r²SCAN relaxed them with quicker settings: a 2×2×2 k-mesh, a smearing of 0.2 eV, coarser grids, larger cores for a host's late metals, and plane waves that fade out around 390 eV. r²SCAN's energies are single points at those structures, on a 6×6×6 mesh (interpolated from a coarser one) with that cutoff at 510 eV and a search for lower electronic and magnetic states, and are extrapolated from a smearing of 0.1 eV to none. PBEsol, RPBE and optB86b-vdW gave single points on the coarse mesh, with spin only where r²SCAN has moments and with those structures stretched to each one's own lattice, and take r²SCAN's correction for the mesh.", "definitions": "A solution energy is that of putting one guest atom in the crystal, and is positive where that costs energy. The guest comes from face-centred cubic Al. A removed host atom joins its own pure element (body-centred cubic Mo; N₂ gas), so energies for different sites aren't for one equilibrium. A relaxation volume is by how much the defect would swell the crystal at a fixed shape (which the bulk modulus also assumes), from the cell's pressure. The strain energy is roughly what that swelling would take off the solution energy, and hasn't been taken off.", "known_errors": "These solution energies haven't been checked against measurements. In tests, a final mesh 1.6 times as dense moved 9 solution energies by 0.03 eV on average (0.9% of their size, and 0.06 eV at most). Cells of twice the size moved 15 solution energies by 0.05 eV on average (1.4% of their size, and 0.19 eV at most). VASP in our DFT code's place moved 9 solution energies by 0.01 eV on average (0.3% of their size, and 0.03 eV at most).", "doubts": ["Some of these results are doubtful; see the notes after them."], "host": {"name": "tetragonal Mo₂N", "structure": "β-Mo₂N type, which is rock salt with ordered vacancies on half the nitrogen sites", "space_group": "I4_1/amd (141)", "r²SCAN lattice constants, Å": [4.254, 4.254, 7.929], "r²SCAN bulk modulus, GPa": 318, "supercell": "96 sites, at least 11.63 Å from their images", "formation energy, eV per atom": {"r²SCAN": -0.32, "PBEsol": -0.41, "RPBE": -0.14, "optB86b-vdW": -0.39}, "r²SCAN mean Bader charges, e": {"Mo": 0.79, "N": -1.57}}, "sites": {"on the Mo site": {"solution energy, eV": {"against pure Mo": {"r²SCAN": -0.61, "PBEsol": -0.45, "RPBE": -0.56, "optB86b-vdW": -0.5}}, "agreement": "r²SCAN, PBEsol, RPBE and optB86b-vdW put it from -0.61 to -0.45 eV, a spread of 26% of r²SCAN's value.", "in r²SCAN": {"guest's nearest atoms' distances, Å": {"N": [1.96, 2.15, 2.15]}, "guest's Bader charge, e": 1.87, "guest's Bader volume, Å³": 6.4, "guest's moment, μB": 0.0, "relaxation volume, Å³": -0.8, "those distances in the perfect crystal, Å": {"N": [2.09, 2.13, 2.13]}, "guest's distance from the site, Å": 0.08, "largest move of a host atom, Å": 0.2, "strain energy of the fixed cell, eV": 0.0, "atoms around the guest (x y z from it, Å)": "N 0.00 0.00 1.96; N 0.00 2.14 0.21; N 0.00 -2.14 0.21; Mo 2.20 0.00 -1.59; Mo -2.20 0.00 -1.60; Mo 0.00 2.16 -1.90; Mo 0.00 -2.16 -1.90; Mo -2.09 0.00 2.10; Mo 2.09 0.00 2.10; Mo -2.13 2.21 0.25; Mo -2.13 -2.21 0.25; Mo 2.13 2.21 0.25; Mo 2.13 -2.21 0.25; Mo 0.00 2.14 2.28; Mo 0.00 -2.14 2.28"}}, "on the N site": {"solution energy, eV": {"against pure N": {"r²SCAN": 5.53, "PBEsol": 5.95, "RPBE": 4.78, "optB86b-vdW": 5.68}}, "agreement": "r²SCAN, PBEsol, RPBE and optB86b-vdW put it from 4.78 to 5.95 eV, a spread of 21% of r²SCAN's value.", "in r²SCAN": {"guest's nearest atoms' distances, Å": {"Mo": [2.3, 2.3, 2.38, 2.38, 2.52, 2.52, 2.87, 2.88], "N": [2.83, 2.84]}, "guest's Bader charge, e": 1.18, "guest's Bader volume, Å³": 7.1, "guest's moment, μB": 0.0, "relaxation volume, Å³": 14.0, "those distances in the perfect crystal, Å": {"Mo": [2.09, 2.09, 2.13, 2.13, 2.13, 2.13]}, "guest's distance from the site, Å": 0.46, "largest move of a host atom, Å": 0.56, "strain energy of the fixed cell, eV": 0.17, "atoms around the guest (x y z from it, Å)": "Mo 0.61 2.21 0.13; Mo -2.21 -0.61 -0.14; Mo 0.45 -0.35 2.31; Mo 0.35 -0.45 -2.31; Mo 0.31 -2.50 0.00; Mo 2.50 -0.31 -0.01; N 0.36 1.80 2.16; N -1.80 -0.36 -2.17; Mo -1.70 1.60 1.68; Mo -1.60 1.70 -1.68; N 0.32 -2.43 2.11; N 2.43 -0.32 -2.11"}}, "added, as an interstitial": {"solution energy, eV": {"r²SCAN": 5.1, "PBEsol": 5.02, "RPBE": 4.65, "optB86b-vdW": 4.79}, "agreement": "r²SCAN, PBEsol, RPBE and optB86b-vdW put it from 4.65 to 5.10 eV, a spread of 9% of r²SCAN's value.", "in r²SCAN": {"form": "The guest is on a site of N, 0.54 Å from its centre. An atom of N (3.1 Å from the guest) lies off the sites, 2.07 Å from an atom of Mo.", "guest's nearest atoms' distances, Å": {"Mo": [2.28, 2.29, 2.34, 2.43, 2.47, 2.53, 2.73], "N": [2.64, 2.93]}, "guest's Bader charge, e": 1.35, "guest's Bader volume, Å³": 6.6, "guest's moment, μB": 0.0, "relaxation volume, Å³": 18.3, "atoms around the guest (x y z from it, Å)": "Mo 0.47 2.16 0.54; Mo 0.26 -0.60 -2.20; Mo -2.23 -0.65 0.28; Mo 0.37 -0.36 2.37; Mo 2.42 -0.36 0.39; Mo 0.19 -2.51 0.29; N -1.86 -0.42 -1.82; Mo -1.70 1.65 -1.35; N 2.32 -0.38 -1.74; N -1.92 -0.39 2.34; N 0.23 1.74 2.52; Mo 2.36 1.74 -1.51; Mo -1.86 1.88 2.11; N 0.20 -2.46 2.38", "strain energy of the fixed cell, eV": 0.29}}}, "notes_on_the_results": {"doubts": ["With the quicker settings the perfect supercell distorts by itself, and gains 0.18 eV. Its defects may distort it differently, so their energies are uncertain by about that much.", "In r²SCAN this ideal crystal would gain by forming vacancies at any chemical potentials, so a real one probably differs from it, and nothing is given for an equilibrium.", "In r²SCAN the guest and a vacancy on the Mo sites still repel by 0.21 eV when 4.98 Å apart. If that comes from the cell's size, that site's solution, binding and activation energies are off by up to as much.", "With the quicker settings r²SCAN also found a structure 0.22 eV under the lowest interstitial, in which the defect has come apart or disordered the host. It isn't counted."]}, "run_times": ["r²SCAN relaxation of the perfect supercell, in our DFT code (96 atoms): 57 s on 16 vCPUs (AMD EPYC).", "r²SCAN single points at the full cutoff, on the fine mesh with a search for lower electronic states, and on the coarse mesh, in our DFT code, 6 runs (96 to 97 atoms): 766 to 1,469 s each on 16 vCPUs (AMD EPYC, Intel Xeon).", "single points in PBEsol, RPBE, optB86b-vdW, in our DFT code, 4 runs (96 to 97 atoms): 130 to 311 s each on 8 vCPUs (AMD EPYC, Intel Xeon).", "relaxations of a reference crystal or molecule in each functional, in our DFT code, 8 runs (1 to 6 atoms): 4 to 93 s each on 8 vCPUs (AMD EPYC).", "a search for single sites' forms with the learned potential PET-OMat-S 1.0, which only proposes structures, 2 runs (96 atoms): 44 to 57 s each on 4 vCPUs (Intel Xeon).", "r²SCAN relaxations of one site, in our DFT code, 2 runs (96 atoms): 109 to 131 s each on 8 vCPUs (AMD EPYC).", "a search for forms and paths with the learned potential PET-OMat-S 1.0, which only proposes structures (97 atoms): 1,061 s on 8 vCPUs (AMD EPYC).", "a stretch of the search for the lowest path, which is many r²SCAN relaxations and elastic bands, in our DFT code, 3 runs (97 atoms): 3 to 2,854 s each on 16 vCPUs (AMD EPYC).", "single points in HSE06, in our DFT code (97 atoms): 42 s on one H200."]}